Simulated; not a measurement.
{"series": "Selective deposition: each precursor on a layer of EtOH [ethanol] on bare W(110)", "what_changes": "the precursor", "about": "These values are gathered from the members' own records, and the series may have further members that aren't given here. A pair of members is compared in the methods that have both. The methods disagree on it if two put it in opposite orders, each by more than any stated margin, and it's otherwise too close to tell if one is within that margin. Signs are counted likewise. A percentage is null where the mean size is within the margin. Agreement between methods doesn't show that they're right.", "quantities": [{"quantity": "the whole precursor's adsorption energy on the full layer, in eV", "methods_and_checks": ["Plane-wave PAW DFT on slabs in the DFT code. Learned potentials proposed the structures, r²SCAN+rVV10 converged them, and any other method is a single point on those. Energies have no zero-point terms. Each member has the fastest of its searched reactions, by transition-state theory at 250 °C and 10 Pa, so the sort can change along the series. A product can fall back until its by-product leaves, or until a further step uses it up, which is assumed to take a second. An H atom that splits off an arriving molecule on a metal is assumed not to return. The layer is one packing in a small periodic cell, on an ideal slab, and a missing molecule repeats in every cell. A real layer has a range of gaps, and boundaries and dirt, and can spread aside to make room. A co-reactant can also change it, as by hydrolysing a silane's remaining ligands. So these numbers don't say whether a real film grows. No barrier in a layer has been checked against a measurement. Forty cases on layers were searched again, from another seed and with twice the effort. In r²SCAN+rVV10, 76 bound states moved by 0.06 eV on average (5% of the binding), and three were lower by 0.2 to 0.9 eV. 126 reactions' tops moved by 0.15 eV (13% of their mean distance from the gas's level): 12 were lower by 0.2 to 1.3 eV, and 14 higher by 0.2 to 1.0. So the fastest rate at 250 °C moved over a hundredfold on 17 of 75 faces. Both searches share their potentials and their rules for sites, and can miss the same path. These are calculated steps on ideal slabs, and no forecast of whether or where a film grows, even where the methods agree. A rule that we built on such steps called 22 of 50 published cases of selective deposition rightly (44%), where always saying “no selectivity” gets 25."], "members": [{"member": "Hf(MeCp)₂Me(OMe) [methoxo(methyl)bis(methylcyclopentadienyl)hafnium]", "r²SCAN+rVV10": -0.71, "rev-vdW-DF2": -0.64, "optB88-vdW": -0.95}, {"member": "Hf(NEtMe)₄ [tetrakis(ethylmethylamido)hafnium]", "r²SCAN+rVV10": -0.81, "rev-vdW-DF2": -0.66, "optB88-vdW": -1.0}, {"member": "Hf(NMe₂)₄ [tetrakis(dimethylamido)hafnium]", "r²SCAN+rVV10": -0.73, "rev-vdW-DF2": -0.61, "optB88-vdW": -0.92}, {"member": "Hf(OtBu)₄ [tetrakis(tert-butoxo)hafnium]", "r²SCAN+rVV10": -0.79, "rev-vdW-DF2": -0.69, "optB88-vdW": -1.11}, {"member": "HfCl₄ [hafnium tetrachloride]", "r²SCAN+rVV10": -0.42, "rev-vdW-DF2": -0.38, "optB88-vdW": -0.55}, {"member": "HfCp₂Me₂ [bis(cyclopentadienyl)dimethylhafnium]", "r²SCAN+rVV10": -0.61, "rev-vdW-DF2": -0.54, "optB88-vdW": -0.78}, {"member": "HfI₄ [hafnium tetraiodide]", "r²SCAN+rVV10": -0.61, "rev-vdW-DF2": -0.54, "optB88-vdW": -0.75}, {"member": "Mo(NtBu)₂(NMe₂)₂ [bis(tert-butylimido)bis(dimethylamido)molybdenum]", "r²SCAN+rVV10": -0.81, "rev-vdW-DF2": -0.71, "optB88-vdW": -1.07}, {"member": "Mo(PhEt)₂ [bis(ethylbenzene)molybdenum]", "r²SCAN+rVV10": -0.73, "rev-vdW-DF2": -0.63, "optB88-vdW": -0.95}, {"member": "Mo(cht)(CO)₃ [tricarbonyl(cycloheptatriene)molybdenum]", "r²SCAN+rVV10": -0.63, "rev-vdW-DF2": -0.52, "optB88-vdW": -0.74}, {"member": "MoCl₅ [molybdenum pentachloride]", "note": "It's held by a transfer of charge, with no bond, and so this depends on its coverage.", "r²SCAN+rVV10": -2.15, "rev-vdW-DF2": -1.69, "optB88-vdW": -1.95}, {"member": "MoF₆ [molybdenum hexafluoride]", "note": "It binds more strongly beyond a barrier to its entry. It's held by a transfer of charge, with no bond, and so this depends on its coverage.", "r²SCAN+rVV10": -1.91, "rev-vdW-DF2": -1.59, "optB88-vdW": -1.81}, {"member": "MoOCl₄ [tetrachlorooxomolybdenum]", "note": "It's held by a transfer of charge, with no bond, and so this depends on its coverage.", "r²SCAN+rVV10": -2.4, "rev-vdW-DF2": -1.91, "optB88-vdW": -2.17}, {"member": "Ru(EtCp)₂ [bis(ethylcyclopentadienyl)ruthenium]", "r²SCAN+rVV10": -0.65, "rev-vdW-DF2": -0.57, "optB88-vdW": -0.83}]}, {"quantity": "the energy of the fastest reaction's top on the full layer, from the reactants, in eV"}, {"quantity": "the whole precursor's adsorption energy on the layer with one molecule missing, in eV", "methods_and_checks": ["Plane-wave PAW DFT on slabs in the DFT code. Learned potentials proposed the structures, r²SCAN+rVV10 converged them, and any other method is a single point on those. Energies have no zero-point terms. Each member has the fastest of its searched reactions, by transition-state theory at 250 °C and 10 Pa, so the sort can change along the series. A product can fall back until its by-product leaves, or until a further step uses it up, which is assumed to take a second. An H atom that splits off an arriving molecule on a metal is assumed not to return. The layer is one packing in a small periodic cell, on an ideal slab, and a missing molecule repeats in every cell. A real layer has a range of gaps, and boundaries and dirt, and can spread aside to make room. A co-reactant can also change it, as by hydrolysing a silane's remaining ligands. So these numbers don't say whether a real film grows. No barrier in a layer has been checked against a measurement. Forty cases on layers were searched again, from another seed and with twice the effort. In r²SCAN+rVV10, 76 bound states moved by 0.06 eV on average (5% of the binding), and three were lower by 0.2 to 0.9 eV. 126 reactions' tops moved by 0.15 eV (13% of their mean distance from the gas's level): 12 were lower by 0.2 to 1.3 eV, and 14 higher by 0.2 to 1.0. So the fastest rate at 250 °C moved over a hundredfold on 17 of 75 faces. Both searches share their potentials and their rules for sites, and can miss the same path. These are calculated steps on ideal slabs, and no forecast of whether or where a film grows, even where the methods agree. A rule that we built on such steps called 22 of 50 published cases of selective deposition rightly (44%), where always saying “no selectivity” gets 25."], "members": [{"member": "Hf(MeCp)₂Me(OMe) [methoxo(methyl)bis(methylcyclopentadienyl)hafnium]", "r²SCAN+rVV10": -0.64, "rev-vdW-DF2": -0.54, "optB88-vdW": -0.81}, {"member": "Hf(NEtMe)₄ [tetrakis(ethylmethylamido)hafnium]", "r²SCAN+rVV10": -0.84, "rev-vdW-DF2": -0.72, "optB88-vdW": -1.06}, {"member": "Hf(NMe₂)₄ [tetrakis(dimethylamido)hafnium]", "r²SCAN+rVV10": -0.71, "rev-vdW-DF2": -0.57, "optB88-vdW": -0.84}, {"member": "Hf(OtBu)₄ [tetrakis(tert-butoxo)hafnium]", "r²SCAN+rVV10": -0.94, "rev-vdW-DF2": -0.79, "optB88-vdW": -1.2}, {"member": "HfCl₄ [hafnium tetrachloride]", "note": "It binds more strongly beyond a barrier to its entry.", "r²SCAN+rVV10": -0.39, "rev-vdW-DF2": -0.33, "optB88-vdW": -0.5}, {"member": "HfCp₂Me₂ [bis(cyclopentadienyl)dimethylhafnium]", "r²SCAN+rVV10": -0.7, "rev-vdW-DF2": -0.56, "optB88-vdW": -0.8}, {"member": "HfI₄ [hafnium tetraiodide]", "r²SCAN+rVV10": -0.56, "rev-vdW-DF2": -0.45, "optB88-vdW": -0.64}, {"member": "Mo(NtBu)₂(NMe₂)₂ [bis(tert-butylimido)bis(dimethylamido)molybdenum]", "r²SCAN+rVV10": -0.86, "rev-vdW-DF2": -0.7, "optB88-vdW": -1.05}, {"member": "Mo(PhEt)₂ [bis(ethylbenzene)molybdenum]", "r²SCAN+rVV10": -0.72, "rev-vdW-DF2": -0.61, "optB88-vdW": -0.91}, {"member": "Mo(cht)(CO)₃ [tricarbonyl(cycloheptatriene)molybdenum]", "note": "It binds more strongly beyond a barrier to its entry.", "r²SCAN+rVV10": -0.53, "rev-vdW-DF2": -0.33, "optB88-vdW": -0.52}, {"member": "MoCl₅ [molybdenum pentachloride]", "note": "It binds more strongly beyond a barrier to its entry. It's held by a transfer of charge, with no bond, and so this depends on its coverage.", "r²SCAN+rVV10": -2.43, "rev-vdW-DF2": -1.76, "optB88-vdW": -2.0}, {"member": "MoF₆ [molybdenum hexafluoride]", "note": "It's held by a transfer of charge, with no bond, and so this depends on its coverage.", "r²SCAN+rVV10": -2.08, "rev-vdW-DF2": -1.59, "optB88-vdW": -1.81}, {"member": "MoOCl₄ [tetrachlorooxomolybdenum]", "r²SCAN+rVV10": -4.75, "rev-vdW-DF2": -3.63, "optB88-vdW": -3.53}, {"member": "MoO₂Cl₂ [dichlorodioxomolybdenum]", "note": "It's held by a transfer of charge, with no bond, and so this depends on its coverage.", "r²SCAN+rVV10": -1.15, "rev-vdW-DF2": -0.97, "optB88-vdW": -1.18}, {"member": "Ru(EtCp)₂ [bis(ethylcyclopentadienyl)ruthenium]", "r²SCAN+rVV10": -0.61, "rev-vdW-DF2": -0.5, "optB88-vdW": -0.75}]}, {"quantity": "the energy of the fastest reaction's top on the layer with one molecule missing, from the reactants, in eV"}]}